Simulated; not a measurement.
{"series": "Crystals of P and Si", "what_changes": "the composition, and with it the structure", "about": "These values are gathered from the members' own records, and the series may have further members that aren't given here. A pair of members is compared in the methods that have both. The methods disagree on it if two put it in opposite orders, each by more than any stated margin, and it's otherwise too close to tell if one is within that margin. Signs are counted likewise. A percentage is null where the mean size is within the margin. Agreement between methods doesn't show that they're right.", "quantities": [{"quantity": "the static energy of formation from the elements, in eV an atom", "methods_and_checks": ["Plane-wave PAW DFT, with no Hubbard U or spin–orbit coupling. rev-vdW-DF2 made the structures, and the other functionals are single points on those. Each energy had a search for lower electronic states, and is extrapolated to no smearing. optB88-vdW is close kin to rev-vdW-DF2, so their agreement shows little, and RPBE has no dispersion, which leaves layered and molecular crystals strained or unbound. P is counted from black phosphorus. This sort of solid hasn't been checked against measurements here."], "members": [{"member": "SiP2 in Pa-3 (205)", "rev-vdW-DF2": -0.149, "r²SCAN+rVV10": -0.173, "optB88-vdW": -0.104, "RPBE": -0.115}, {"member": "SiP in Cmc2_1 (36)", "rev-vdW-DF2": -0.149, "r²SCAN+rVV10": -0.173, "optB88-vdW": -0.153, "RPBE": -0.18}], "agreement": {"margin": 0.01, "all methods": {"on_each_member's_sign": {"agree": 2, "disagree": 0}, "on_each_pair's_order": {"agree": 0, "disagree": 0, "too_close_to_tell": 1}}, "r²SCAN+rVV10 against rev-vdW-DF2": {"on_each_member's_sign": {"agree": 2, "disagree": 0}, "on_each_pair's_order": {"agree": 0, "disagree": 0, "too_close_to_tell": 1}, "mean_difference": -0.024, "mean_absolute_difference_as_percent_of_the_mean_size": 16.1, "mean_absolute_difference_in_changes_between_members_as_percent_of_their_mean_size": null}, "optB88-vdW against rev-vdW-DF2": {"on_each_member's_sign": {"agree": 2, "disagree": 0}, "on_each_pair's_order": {"agree": 0, "disagree": 0, "too_close_to_tell": 1}, "mean_difference": 0.0205, "mean_absolute_difference_as_percent_of_the_mean_size": 16.4, "mean_absolute_difference_in_changes_between_members_as_percent_of_their_mean_size": null}, "RPBE against rev-vdW-DF2": {"on_each_member's_sign": {"agree": 2, "disagree": 0}, "on_each_pair's_order": {"agree": 0, "disagree": 0, "too_close_to_tell": 1}, "mean_difference": 0.0015, "mean_absolute_difference_as_percent_of_the_mean_size": 21.8, "mean_absolute_difference_in_changes_between_members_as_percent_of_their_mean_size": null}}}]}